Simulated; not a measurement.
{"material": "P-3m1 SrMg₂As₂(10-11) on Pmc2₁ InGaN₂(110) [wurtzite (10-10)]", "family": "junctions of semiconductors and insulators", "design": {"substrate": "InGaN2", "film": "SrMg2As2", "fit": 1}, "method": "One abrupt interface between two stoichiometric slabs in vacuum, at 0 K, with the film strained to the substrate. Indices are on the axes of each space group's standard setting. Each crystal was relaxed beforehand in r²SCAN+rVV10 in VASP. The learned potential PET-MAD ranked its faces and endings, and with D3 chose the arrangement, and but for magnetic metals and some other magnets set the film's thinning and inner displacements and each slab's far face, which DFT holds as they are. r²SCAN+rVV10 in our DFT code (PAW, 480 eV, dipole correction) relaxed up to 6 Å on each side of the interface, and the same atoms of each slab alone, for up to three pairs of endings. The values are those of the pair with the highest work of separation less the cost of its two cuts, which is the potential's less what the bare slabs gain in DFT. Band edges are those of the unstrained bulk crystals in HSE06, plus any spin–orbit shift from r²SCAN in VASP, lined up by the atoms' potentials in each slab's middle, and followed to the interface along any field there.", "check_against_measurements": {"summary": "The valence offsets were compared with published measurements on 103 pairs, whatever face was measured, and the conduction offsets on 40, many of them derived from measured gaps. They were 0.91 and 0.93 eV off (root mean square). Half of the valence offsets were within 0.38 eV, but 19 missed by over 1 eV, and the worst by 3.9 eV. Sorted afterwards, those with a face that is said to be made neutral by a partly filled plane, or with a warning of a field, did no better than predicting no change, and those with a gap of over 6 eV were about 1.2 eV off. The work and the dipole are unchecked. About a fifth of the library was added after this comparison: most of its magnets, ordered alloys and semimetals, every crystal of over 24 atoms, and those with Pr, Nd or a noble gas.", "properties": {"valence offset": {"bar": "missed, with a mean error in a change of 0.92 eV, against a bar of 0.35 and 1.76 for predicting no change", "least_change_taken_as_resolved": "0.95 eV"}, "conduction offset": {"bar": "missed, with a mean error in a change of 0.70 eV, against a bar of 0.35 and 1.42 for predicting no change", "least_change_taken_as_resolved": "0.95 eV"}}}, "warnings": ["InGaN₂ is a small ordered cell, which stands for a crystal whose mixed atoms are usually disordered. Its gap and band edges may differ from a random one's by a few tenths of an eV.", "Nothing tests how far the two crystals would react in time, or whether this interface could be grown. Other faces, endings or oxygen contents can give very different values."], "substrate": {"formula": "InGaN2", "space_group": "Pmc2_1", "lattice_lengths_A": [3.341, 5.848, 5.45], "face": "(110)", "cells_in_the_ending": 1, "outer_planes_before_relaxing": "InGaN₂, InGaN₂ at 1.0 Å, InGaN₂ at 3.0 Å", "on_the_relaxed_bare_face": "each element's outermost atom lies at a depth of 0.0 Å for N, 0.1 Å for In and 0.4 Å for Ga", "hse06_gap_eV": 1.59, "r2scan_rvv10_gap_without_spin_orbit_coupling_eV": 0.82, "spin_orbit_coupling_included": true, "bare_ionisation_energy_eV": 5.95, "bare_electron_affinity_eV": 4.36}, "film": {"formula": "SrMg2As2", "space_group": "P-3m1", "lattice_lengths_A": [4.402, 4.402, 7.389], "face": "(10-11)", "cells_in_the_ending": 1, "outer_planes_before_relaxing": "Mg, SrAs at 0.9 Å, As at 1.2 Å, Mg at 2.0 Å", "on_the_relaxed_bare_face": "each element's outermost atom lies at a depth of 0.0 Å for Mg, 0.4 Å for As and 0.7 Å for Sr", "note": "The lattice lengths are the unstrained crystal's, and the bare levels the strained film's.", "hse06_gap_eV": 1.86, "r2scan_rvv10_gap_without_spin_orbit_coupling_eV": 1.7, "spin_orbit_coupling_included": true, "bare_ionisation_energy_eV": 4.0, "bare_electron_affinity_eV": 2.14}, "fit": "2 cells of SrMg₂As₂(10-11) on 2 of InGaN₂(110), with [2-1-1-3] along [1-11], in 73.4 Å² and 188 atoms; the film is strained by +3.0% and −2.6% in the plane and +0.2% along its normal", "values": {"valence_offset_eV": 0.82, "conduction_offset_eV": 1.08, "work_of_separation_J_per_m2": 1.33, "shortest_distance_across_A": 2.04, "interface_dipole_eV": -1.13, "alignment": "staggered (type II), with the lower conduction edge in InGaN₂ and the higher valence edge in SrMg₂As₂"}, "standard_errors": {}, "definitions": {"valence_offset_eV": "The film's valence edge less the substrate's.", "conduction_offset_eV": "The film's conduction edge less the substrate's.", "work_of_separation_J_per_m2": "The energy to part the interface into two relaxed slabs, with the film still strained.", "shortest_distance_across_A": "The shortest distance between an atom of the substrate and one of the film.", "interface_dipole_eV": "How far joining raises the film's levels against the substrate's, from where a common vacuum level puts them."}, "search": ["the learned potential PET-MAD, with D3's dispersion, relaxed 32 placings, and has a work of separation of 1.32 J/m² for this one", "InGaN₂ ends, before relaxing and in one cell of its face, in InGaN₂, InGaN₂ at 1.0 Å, InGaN₂ at 3.0 Å", "SrMg₂As₂ ends, before relaxing and in one cell of its face, in Mg, SrAs at 0.9 Å, As at 1.2 Å, Mg at 2.0 Å", "InGaN₂'s indices are on its ordered cell's axes, and its (110) is the (10-10) face of its parent wurtzite"], "other_endings": [], "bonding": "shortest distance across 2.04 Å (Mg–N, the film's atom first); contacts within 1.17 times their covalent radii and 0.7 Å of both atoms' shortest: Mg–N 2.7 per nm² at 2.04–2.10 Å, Sr–N 2.7 per nm² at 2.64–2.99 Å, Mg–Ga 1.4 per nm² at 2.67 Å, As–In 2.7 per nm² at 2.73 Å, Sr–Ga 1.4 per nm² at 3.35 Å", "structure": {"cell_A": [[5.45, 6.736, 0.0], [-5.45, 6.736, 0.0], [0.0, 0.0, 56.0]], "symbols": "N In Ga N N Ga In N N In Ga N N Ga In N N In Ga N N Ga In N N In Ga N N Ga In N N In Ga N N Ga In N N In Ga N N Ga In N N In Ga N N Ga In N N In Ga N N Ga In N N In Ga N N Ga In N N In Ga N N Ga In N N In Ga N N Ga In N N In Ga N N Ga In N N In Ga N N Ga In N N In Ga N N Ga In N N In Ga N N Ga In N N In Ga N N Ga In N Mg As Sr As Mg Mg As Sr As Mg Mg As Sr As Mg Mg As Sr As Mg Mg As Sr As Mg Mg As Sr As Mg Mg As Sr As Mg Mg As Sr As Mg Mg As Sr As Mg Mg As Sr As Mg Mg As Sr As Mg Mg As Sr As Mg", "substrate_atoms": 128, "positions_from_the_learned_potential_A": [[-0.55, 9.53, 7.19], [-2.59, 9.47, 7.29], [2.87, 6.05, 7.52], [4.65, 5.94, 7.17], [1.91, 4.49, 7.99], [-0.04, 4.43, 8.02], [-0.02, 0.95, 8.02], [-3.32, 7.67, 8.18], [-0.55, 11.2, 10.0], [2.73, 4.39, 10.06], [-2.7, 7.71, 10.11], [-0.78, 7.61, 10.09], [1.94, 6.16, 10.93], [-0.01, 6.08, 10.98], [-0.02, 2.64, 11.0], [-3.29, 9.32, 11.06], [4.9, 6.12, 12.88], [2.73, 6.06, 12.92], [-2.72, 9.37, 12.95], [-0.77, 9.28, 13.0], [-3.5, 7.82, 13.83], [0.01, 1.0, 13.88], [0.0, 4.31, 13.92], [2.17, 4.25, 13.95], [-0.55, 7.78, 15.78], [-2.72, 7.72, 15.82], [2.73, 4.29, 15.85], [-0.77, 10.94, 15.9], [1.95, 2.75, 16.74], [0.01, 2.66, 16.78], [0.0, 5.96, 16.82], [2.17, 5.91, 16.85], [-0.55, 9.43, 18.69], [-2.72, 9.38, 18.72], [2.73, 5.95, 18.76], [4.68, 5.86, 18.8], [1.95, 4.4, 19.64], [0.01, 4.32, 19.69], [0.0, 0.88, 19.72], [-3.28, 7.56, 19.75], [-0.55, 11.09, 21.59], [2.73, 4.3, 21.62], [-2.72, 7.6, 21.66], [-0.77, 7.52, 21.71], [1.95, 6.06, 22.54], [0.01, 5.97, 22.59], [0.0, 2.54, 22.62], [-3.28, 9.22, 22.66], [4.88, 6.04, 24.47], [2.71, 5.96, 24.54], [-2.73, 9.27, 24.55], [-0.78, 9.19, 24.62], [-3.51, 7.73, 25.42], [0.0, 0.89, 25.46], [0.03, 4.24, 25.52], [2.2, 4.14, 25.59], [-0.58, 7.62, 27.31], [-2.74, 7.64, 27.42], [2.67, 4.18, 27.57], [-0.8, 10.9, 27.59], [1.81, 2.6, 28.36], [-0.09, 2.55, 28.15], [0.12, 5.93, 28.56], [2.24, 5.81, 28.49], [-0.55, 2.8, 7.19], [2.86, 9.47, 7.29], [-2.58, 6.05, 7.52], [-0.8, 5.94, 7.17], [-3.53, 4.49, 7.99], [-0.04, 11.16, 8.02], [-0.02, 7.68, 8.02], [2.13, 7.67, 8.18], [-0.55, 4.47, 10.0], [-2.72, 4.39, 10.06], [2.75, 7.71, 10.11], [4.67, 7.61, 10.09], [-3.51, 6.16, 10.93], [-0.01, 12.81, 10.98], [-0.02, 9.37, 11.0], [2.16, 9.32, 11.06], [-0.55, 6.12, 12.88], [-2.72, 6.06, 12.92], [2.73, 9.37, 12.95], [-0.77, 2.55, 13.0], [1.95, 7.82, 13.83], [0.01, 7.74, 13.88], [0.0, 11.04, 13.92], [-3.28, 4.25, 13.95], [-0.55, 1.04, 15.78], [2.73, 7.72, 15.82], [-2.72, 4.29, 15.85], [-0.77, 4.2, 15.9], [1.95, 9.48, 16.74], [0.01, 9.4, 16.78], [0.0, 12.7, 16.82], [-3.28, 5.91, 16.85], [-0.55, 2.7, 18.69], [2.73, 9.38, 18.72], [-2.72, 5.95, 18.76], [-0.77, 5.86, 18.8], [-3.5, 4.4, 19.64], [0.01, 11.05, 19.69], [0.0, 7.62, 19.72], [2.17, 7.56, 19.75], [-0.55, 4.36, 21.59], [-2.72, 4.3, 21.62], [2.73, 7.6, 21.66], [4.68, 7.52, 21.71], [-3.5, 6.06, 22.54], [0.01, 12.71, 22.59], [0.0, 9.28, 22.62], [2.17, 9.22, 22.66], [-0.56, 6.01, 24.47], [-2.73, 5.96, 24.52], [2.73, 9.25, 24.54], [-0.77, 2.46, 24.63], [1.95, 7.73, 25.46], [0.02, 7.61, 25.41], [-0.03, 10.99, 25.49], [-3.31, 4.12, 25.49], [-0.59, 0.87, 27.36], [2.7, 7.63, 27.5], [-2.74, 4.15, 27.36], [-0.78, 4.19, 27.53], [1.85, 9.43, 28.39], [0.09, 9.27, 27.87], [0.19, 12.62, 28.5], [-3.14, 5.76, 28.28], [-2.69, 7.24, 48.83], [-0.28, 6.37, 48.4], [0.31, 9.45, 48.13], [-4.65, 5.76, 47.92], [-2.29, 4.84, 47.05], [0.09, 6.58, 45.77], [-0.21, 9.09, 45.01], [0.35, 12.17, 44.73], [-1.84, 5.14, 44.47], [-2.15, 7.63, 43.74], [0.18, 9.35, 42.36], [-0.13, 11.85, 41.59], [-2.31, 4.82, 41.35], [-1.77, 7.89, 41.12], [0.64, 7.01, 40.35], [0.25, 12.1, 38.97], [-2.79, 4.49, 38.19], [-2.24, 7.56, 37.96], [1.02, 7.27, 37.72], [0.71, 9.76, 36.95], [-2.41, 4.74, 35.57], [-2.74, 7.21, 34.84], [0.58, 6.95, 34.56], [1.16, 10.0, 34.28], [0.63, 12.48, 33.64], [-2.3, 7.56, 32.31], [-0.09, 6.58, 31.22], [0.76, 9.68, 31.1], [-4.53, 6.22, 31.11], [-2.32, 5.18, 30.13], [0.03, 3.87, 48.83], [-3.01, 9.73, 48.4], [3.03, 6.08, 48.13], [-1.92, 2.39, 47.92], [0.43, 1.47, 47.05], [-2.64, 9.95, 45.77], [2.52, 5.72, 45.01], [3.07, 8.8, 44.73], [0.88, 1.77, 44.47], [0.57, 4.27, 43.74], [2.9, 5.98, 42.36], [2.59, 8.48, 41.59], [0.41, 1.45, 41.35], [0.95, 4.52, 41.12], [-2.08, 10.38, 40.35], [2.97, 8.73, 38.97], [-0.06, 1.12, 38.19], [0.48, 4.2, 37.96], [-1.7, 10.63, 37.72], [3.44, 6.39, 36.95], [0.32, 1.37, 35.57], [0.02, 3.89, 34.81], [-2.17, 10.33, 34.65], [3.76, 6.69, 34.36], [-1.82, 2.41, 33.45], [0.48, 4.14, 32.19], [-2.36, 10.09, 31.69], [3.12, 6.3, 30.9], [-1.29, 2.72, 30.77], [1.45, 2.08, 30.29]], "relaxed_positions_A": [[-0.55, 9.53, 7.19], [-2.59, 9.47, 7.29], [2.87, 6.05, 7.52], [4.65, 5.94, 7.17], [1.91, 4.49, 7.99], [-0.04, 4.43, 8.02], [-0.02, 0.95, 8.02], [-3.32, 7.67, 8.18], [-0.55, 11.2, 10.0], [2.73, 4.39, 10.06], [-2.7, 7.71, 10.11], [-0.78, 7.61, 10.09], [1.94, 6.16, 10.93], [-0.01, 6.08, 10.98], [-0.02, 2.64, 11.0], [-3.29, 9.32, 11.06], [4.9, 6.12, 12.88], [2.73, 6.06, 12.92], [-2.72, 9.37, 12.95], [-0.77, 9.28, 13.0], [-3.5, 7.82, 13.83], [0.01, 1.0, 13.88], [0.0, 4.31, 13.92], [2.17, 4.25, 13.95], [-0.55, 7.78, 15.78], [-2.72, 7.72, 15.82], [2.73, 4.29, 15.85], [-0.77, 10.94, 15.9], [1.95, 2.75, 16.74], [0.01, 2.66, 16.78], [0.0, 5.96, 16.82], [2.17, 5.91, 16.85], [-0.55, 9.43, 18.69], [-2.72, 9.38, 18.72], [2.73, 5.95, 18.76], [4.68, 5.86, 18.8], [1.95, 4.4, 19.64], [0.01, 4.32, 19.69], [0.0, 0.88, 19.72], [-3.28, 7.56, 19.75], [-0.55, 11.09, 21.59], [2.73, 4.3, 21.62], [-2.72, 7.6, 21.66], [-0.77, 7.52, 21.71], [1.95, 6.06, 22.54], [0.01, 5.97, 22.59], [0.0, 2.54, 22.62], [-3.28, 9.22, 22.66], [4.88, 6.03, 24.47], [2.71, 5.96, 24.55], [-2.73, 9.27, 24.56], [-0.77, 9.19, 24.62], [-3.51, 7.73, 25.42], [0.01, 0.9, 25.47], [0.03, 4.23, 25.53], [2.2, 4.13, 25.58], [-0.58, 7.61, 27.31], [-2.73, 7.64, 27.43], [2.67, 4.17, 27.57], [-0.8, 10.89, 27.58], [1.81, 2.6, 28.36], [-0.1, 2.56, 28.17], [0.12, 5.94, 28.57], [2.24, 5.8, 28.48], [-0.55, 2.8, 7.19], [2.86, 9.47, 7.29], [-2.58, 6.05, 7.52], [-0.8, 5.94, 7.17], [-3.53, 4.49, 7.99], [-0.04, 11.16, 8.02], [-0.02, 7.68, 8.02], [2.13, 7.67, 8.18], [-0.55, 4.47, 10.0], [-2.72, 4.39, 10.06], [2.75, 7.71, 10.11], [4.67, 7.61, 10.09], [-3.51, 6.16, 10.93], [-0.01, 12.81, 10.98], [-0.02, 9.37, 11.0], [2.16, 9.32, 11.06], [-0.55, 6.12, 12.88], [-2.72, 6.06, 12.92], [2.73, 9.37, 12.95], [-0.77, 2.55, 13.0], [1.95, 7.82, 13.83], [0.01, 7.74, 13.88], [0.0, 11.04, 13.92], [-3.28, 4.25, 13.95], [-0.55, 1.04, 15.78], [2.73, 7.72, 15.82], [-2.72, 4.29, 15.85], [-0.77, 4.2, 15.9], [1.95, 9.48, 16.74], [0.01, 9.4, 16.78], [0.0, 12.7, 16.82], [-3.28, 5.91, 16.85], [-0.55, 2.7, 18.69], [2.73, 9.38, 18.72], [-2.72, 5.95, 18.76], [-0.77, 5.86, 18.8], [-3.5, 4.4, 19.64], [0.01, 11.05, 19.69], [0.0, 7.62, 19.72], [2.17, 7.56, 19.75], [-0.55, 4.36, 21.59], [-2.72, 4.3, 21.62], [2.73, 7.6, 21.66], [4.68, 7.52, 21.71], [-3.5, 6.06, 22.54], [0.01, 12.71, 22.59], [0.0, 9.28, 22.62], [2.17, 9.22, 22.66], [-0.56, 6.0, 24.46], [-2.73, 5.96, 24.53], [2.73, 9.25, 24.54], [-0.77, 2.46, 24.63], [1.96, 7.72, 25.46], [0.02, 7.6, 25.42], [-0.03, 10.99, 25.5], [-3.31, 4.12, 25.48], [-0.59, 0.87, 27.36], [2.7, 7.63, 27.51], [-2.74, 4.15, 27.36], [-0.78, 4.2, 27.53], [1.87, 9.42, 28.36], [0.1, 9.27, 27.86], [0.18, 12.62, 28.51], [-3.16, 5.75, 28.26], [-2.7, 7.23, 48.85], [-0.29, 6.36, 48.43], [0.3, 9.44, 48.15], [-4.65, 5.75, 47.94], [-2.3, 4.83, 47.08], [0.08, 6.57, 45.79], [-0.21, 9.08, 45.03], [0.34, 12.16, 44.76], [-1.85, 5.13, 44.49], [-2.16, 7.63, 43.77], [0.17, 9.35, 42.38], [-0.14, 11.84, 41.61], [-2.32, 4.81, 41.38], [-1.78, 7.88, 41.14], [0.64, 7.0, 40.37], [0.24, 12.09, 38.99], [-2.79, 4.48, 38.22], [-2.25, 7.56, 37.98], [1.02, 7.26, 37.74], [0.71, 9.75, 36.97], [-2.41, 4.73, 35.59], [-2.75, 7.2, 34.84], [0.57, 6.94, 34.6], [1.16, 9.99, 34.29], [0.63, 12.48, 33.66], [-2.31, 7.55, 32.31], [-0.1, 6.58, 31.21], [0.75, 9.69, 31.12], [-4.55, 6.22, 31.11], [-2.34, 5.18, 30.11], [0.03, 3.86, 48.85], [-3.01, 9.73, 48.43], [3.03, 6.07, 48.15], [-1.93, 2.38, 47.94], [0.43, 1.46, 47.08], [-2.64, 9.94, 45.79], [2.51, 5.71, 45.03], [3.07, 8.8, 44.76], [0.88, 1.76, 44.49], [0.57, 4.26, 43.77], [2.9, 5.98, 42.38], [2.59, 8.47, 41.61], [0.41, 1.44, 41.38], [0.95, 4.51, 41.14], [-2.09, 10.37, 40.37], [2.97, 8.72, 38.99], [-0.07, 1.12, 38.22], [0.48, 4.19, 37.98], [-1.71, 10.63, 37.74], [3.43, 6.38, 36.97], [0.31, 1.37, 35.59], [0.02, 3.88, 34.82], [-2.17, 10.33, 34.67], [3.75, 6.69, 34.37], [-1.83, 2.41, 33.48], [0.49, 4.14, 32.2], [-2.36, 10.09, 31.68], [3.1, 6.3, 30.92], [-1.29, 2.73, 30.76], [1.44, 2.07, 30.29]], "largest_force_eV_per_A": 0.06}, "run_times": ["structure search with the learned potential PET-MAD and D3 (188 atoms): 323 s on 16 vCPUs (Intel Xeon).", "r²SCAN+rVV10 potentials and edges of a bulk crystal in our DFT code, 2 runs (5 to 8 atoms): 4 to 5 s each on 16 vCPUs (AMD EPYC).", "HSE06 band edges of a bulk crystal in our DFT code, 2 runs (5 to 8 atoms): 12 to 22 s each on 16 vCPUs (AMD EPYC).", "r²SCAN+rVV10 relaxation of a slab in our DFT code, 3 runs (60 to 188 atoms): 29 to 341 s each on 16 vCPUs (AMD EPYC, Intel Xeon).", "r²SCAN+rVV10 single point of a slab in our DFT code (188 atoms): 576 s on 60 vCPUs (Intel Xeon).", "r²SCAN+rVV10 single point of a slab in our DFT code, 2 runs (60 to 128 atoms): 70 to 123 s each on 16 vCPUs (AMD EPYC, Intel Xeon)."]}